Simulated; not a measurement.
{"formula": "K4ReN3", "space_group": "C2/c", "property": "Bader charges", "method": {"name": "r²SCAN, with Bader's analysis of the density", "program": "our DFT code", "known_error": "In our tests on over 100 crystals, our DFT code's and VASP's mean charges of an element differed by 0.01 e in the median, and by about 0.3 e at most, in perchlorates, where our DFT code's match a calculation with all the electrons."}, "notes": ["A Bader charge is not an oxidation state: in a salt it's usually smaller, and in an alloy it also counts how the atoms share the space.", "Our own script averages the atoms' charges, and gives any maximum of the density on a bond between two like atoms of a non-metal or metalloid to those atoms.", "The values leave out spin–orbit coupling.", "The remaining notes are on the crystal's structure and ground state.", "The gap in r²SCAN is typically 20 to 30% too narrow, by our tests."], "values": {"mean_charges_e": {"K": 0.79, "Re": 1.3, "N": -1.48}, "mean_basin_volumes_Å3": {"K": 22.1, "Re": 24.8, "N": 22.5}}, "structure": {"cell": {"a": 11.813, "b": 6.864, "c": 10.156, "beta": 118.63}, "sites": [["K", "8f", 0.0891, 0.1707, 0.4618], ["K", "8f", 0.2222, 0.3672, 0.134], ["Re", "4e", 0, 0.6151, 0.25], ["N", "4e", 0, 0.8771, 0.25], ["N", "8f", 0.1517, 0.4872, 0.3405]], "relaxed_in": "r²SCAN", "starting_structure": "a guess, made by putting other elements into another crystal's structure, and relaxing or resizing it with learned potentials"}, "ground_state": {"method": "r²SCAN", "program": "our DFT code", "energy_above_hull_meV_per_atom": 22, "magnetic_order": "none"}, "notes_on_the_results": {"notes": ["The remaining notes are on the crystal's structure and ground state.", "The crystal's relaxation began in space group Cc with 16 atoms in the primitive cell, and ended within 0.03 Å of the higher symmetry of space group C2/c."]}, "run_times": {"this_property": ["Our DFT code, r²SCAN single point with Bader charges (16 atoms, 120 k-points): 8 s on 16 vCPUs (AMD EPYC)."]}}